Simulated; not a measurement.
{"formula": "Sc4MoSi3", "space_group": "I4/mcm", "property": "orbital make-up of the electronic states", "method": {"name": "r²SCAN, with Löwdin's projections of the states", "program": "our DFT code", "known_error": "In our tests on 61 crystals, our DFT code and VASP agreed within 0.05 eV on a centre and 1 point on a share nine times in ten, but another choice of orbitals often changes a share by 10 to 60% of itself, and typically moves a centre by 0.1 eV, or by 0.3 for an early metal's d and 0.7 for a metal's p."}, "notes": ["Our DFT code projects the states on free atoms' orbitals, made orthogonal by Löwdin's method, and our own script averages over energy, so counts and shares are approximate.", "A shell's centre is the mean energy of the middle 80% of its filled states, over all its element's atoms, and its marks are the means around their 10% and 90% points. Its count includes its share of the bonds, so a formally empty shell has one too.", "Energies are from the Fermi level, and states are counted down to −17 eV. A shell may have gaps between its marks, so its centre is a mean and needn't be a level. Weight in a distant band can pull a mark far out, and the centre too.", "Densities of states are of both spins, and are converged to about 5%, except beside narrow peaks and in dips. Those at the Fermi level are averaged over about 0.1 eV, so beside a steep edge they take in its tail.", "The rest of the states lies in shells that aren't named, such as most elements' outer s, or in no orbital, as between the atoms. Most metals' empty p shells aren't projected on, so their neighbours' counts and shares take in part of that weight.", "The d shell of Sc is wide enough to take in part of the neighbours' states, so its weight in the filled states and at the Fermi level can be too high."], "structure": {"cell": {"a": 10.407, "c": 5.254}, "sites": [["Sc", "16k", 0.0814, 0.2207, 0], ["Mo", "4b", 0, 0.5, 0.25], ["Si", "4a", 0, 0, 0.25], ["Si", "8h", 0.1525, 0.6525, 0]], "relaxed_in": "r²SCAN", "starting_structure": "a guess, made by putting other elements into another crystal's structure, and relaxing or resizing it with learned potentials"}, "values": {"filled_shells": {"Sc 3d": {"electrons_per_atom": 1.9, "centre_eV": -1.85, "lower_mark_eV": -5.6, "upper_mark_eV": -0.2}, "Mo 4d": {"electrons_per_atom": 5.4, "centre_eV": -2.18, "lower_mark_eV": -4.7, "upper_mark_eV": -0.4}, "Si 3p": {"electrons_per_atom": 3.2, "centre_eV": -2.82, "lower_mark_eV": -4.9, "upper_mark_eV": -1.3}}, "states_at_the_fermi_level_per_eV_per_atom": 0.7, "mean_states_per_eV_per_atom_in_ranges_from_the_fermi_level": {"−1.5 to 0 eV": 0.57, "−0.3 to 0 eV": 0.65, "0 to 0.3 eV": 0.74, "0 to 1.5 eV": 0.76}, "shares_at_the_fermi_level_percent": {"Sc 3d": 64, "Mo 4d": 18, "Si 3p": 8, "the rest": 10}, "states_at_the_fermi_level_per_eV_per_atom_of_its_element": {"Sc 3d": 0.9, "Mo 4d": 1.03, "Si 3p": 0.14}}, "ground_state": {"method": "r²SCAN", "program": "our DFT code", "energy_above_hull_meV_per_atom": 15, "magnetic_order": "none"}, "notes_on_the_results": {"notes": ["Within 1.5 eV of the Fermi level the density of states, per eV and atom and averaged over about 0.1 eV, is highest (0.93) at the upper end of that range. Within 1.5 eV of the Fermi level it is lowest (0.31) at −1.30 eV."]}, "run_times": {"this_property": ["Our DFT code, r²SCAN single point with density of states (16 atoms, 8×8×8 k-mesh, 14×14×14 k-mesh for the density of states): 49 s on 16 vCPUs (AMD EPYC)."]}}